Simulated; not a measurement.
{"property": "energy of a planar fault", "host": "Ta", "host_structure": "bcc", "fault": "coherent twin boundary on (1 1 2)", "series": ["The coherent twin boundary on (1 1 2) in bcc crystals", "Planar faults in bcc Ta"], "definition": "The energy is the excess over the perfect crystal, for each unit of the fault's area. The crystal is mirrored across the boundary. As it relaxed, its two sides moved 0.5 Å sideways from the ideal structure's.", "method": "r²SCAN, with plane waves and PAW, in a periodic cell of 26 atoms with no vacuum, and two boundaries in its 35 Å. The learned potential PET-MAD relaxed 32 shaken starts, of which 24 covered the two sides' translations, and 4 in cells doubled in the plane. r²SCAN relaxed the ideal structure, the potential's lowest and a shake of the best, with the atoms and the cell's third vector free. No atom was added or removed. The plane waves faded out smoothly about a cutoff of 330 eV, with Gaussian smearing of 0.2 eV, and energies are taken to zero width. It was relaxed on 14×9×1 k-points, and its energy is on 28×17×3. The DFT code's search for lower electronic states ran on each final structure, on the coarser mesh, and included magnetic ones. PBEsol, RPBE and LDA repeated it as single points on r²SCAN's structures, at 300, 300 and 300 eV. The structures were scaled by 0.993 for PBEsol, 1.010 for RPBE and 0.984 for LDA, which brings the pure host to that functional's own volume. There is no spin–orbit coupling, and no vibration or temperature. Neighbours are listed out to 3.49 Å, or to 1.22 times the nearest one's distance if that is more.", "known_errors": "Boundaries of this sort haven't been checked against measurements. Cells half as long again moved 14 faults' energies by 1.2 mJ/m² (0.5%) on average, and at most by 9 (2.5%). A search with about three times the starts changed none of 19 boundaries drawn at random. A metal's expansion is an estimate, corrected by the finer mesh's stress and a guessed stiffness, and can differ by 0.05 Å from its relaxed structure's.", "fault_energy_mJ_per_m2": {"r2SCAN": 255, "PBEsol": 271, "RPBE": 239, "LDA": 280}, "agreement": "The methods agree on the sign. They span 41, or 16% of their mean size.", "at_the_fault_r2SCAN": {"energy_for_each_cell_of_the_plane_meV": 213.0, "area_of_that_cell_ang2": 13.38, "on_the_coarser_mesh_mJ_per_m2": 248, "expansion_along_the_normal_ang": 0.04, "nearest_inequivalent_atoms": [{"element": "Ta", "height_ang": -4.74, "neighbours_ang": "1 Ta at 2.824, 5 Ta at 2.862, 2 Ta at 2.868, 1 Ta at 3.281, 4 Ta at 3.302, 1 Ta at 3.311", "bader_charge_e": 0.01}, {"element": "Ta", "height_ang": -3.38, "neighbours_ang": "2 Ta at 2.843, 3 Ta at 2.862, 2 Ta at 2.868, 1 Ta at 2.909, 1 Ta at 3.258, 2 Ta at 3.289, 2 Ta at 3.301, 1 Ta at 3.318", "bader_charge_e": 0.02}, {"element": "Ta", "height_ang": -2.08, "neighbours_ang": "1 Ta at 2.810, 1 Ta at 2.824, 2 Ta at 2.843, 2 Ta at 2.856, 2 Ta at 2.862, 1 Ta at 3.281, 2 Ta at 3.289, 2 Ta at 3.385", "bader_charge_e": -0.04}, {"element": "Ta", "height_ang": -0.67, "neighbours_ang": "1 Ta at 2.810, 2 Ta at 2.856, 2 Ta at 2.862, 1 Ta at 2.909, 4 Ta at 3.054, 1 Ta at 3.258, 2 Ta at 3.385", "bader_charge_e": 0.02}]}, "starts_on_the_coarser_mesh_r2SCAN": [{"start": "the ideal structure", "atoms": 26, "energy_mJ_per_m2": 281, "sideways_move_from_the_ideal_ang": 0.0}, {"start": "the ideal structure", "atoms": 26, "energy_mJ_per_m2": 248, "sideways_move_from_the_ideal_ang": 0.48, "ended": "as the one given"}, {"start": "the potential's lowest", "atoms": 26, "energy_mJ_per_m2": 246, "sideways_move_from_the_ideal_ang": 0.47}, {"start": "the potential's lowest", "atoms": 26, "energy_mJ_per_m2": 246, "sideways_move_from_the_ideal_ang": 0.46}, {"start": "a shake of the best", "atoms": 26, "energy_mJ_per_m2": 248, "sideways_move_from_the_ideal_ang": 0.49}], "perfect_crystal_r2SCAN": {"space_group": "Im-3m (229)", "unstrained_cell_to_which_the_indices_refer": {"a_ang": 3.305, "b_ang": 3.305, "c_ang": 3.305, "alpha": 90.0, "beta": 90.0, "gamma": 90.0}, "bulk_modulus_at_fixed_shape_and_sites_GPa": 200, "atoms": [{"element": "Ta", "neighbours_ang": "8 Ta at 2.862, 6 Ta at 3.305", "bader_charge_e": 0.0}]}, "structure_r2SCAN": {"space_group": "Pnnm (58)", "cell_ang": [[2.862, 0.0, 0.0], [0.0, 4.674, 0.0], [0.0, 0.0, 35.15]], "atoms_ang": ["Ta 0.495 2.337 0.655", "Ta 2.408 0.000 2.005", "Ta 1.449 2.337 3.354", "Ta 0.491 0.000 4.704", "Ta 2.388 2.337 6.057", "Ta 1.435 0.000 7.366", "Ta 0.580 2.337 8.768", "Ta 2.011 0.000 10.116", "Ta 0.004 2.337 11.518", "Ta 0.957 0.000 12.827", "Ta 1.922 2.337 14.180", "Ta 0.018 0.000 15.530", "Ta 0.977 2.337 16.879", "Ta 1.927 0.000 18.229", "Ta 0.014 2.337 19.579", "Ta 0.973 0.000 20.929", "Ta 1.931 2.337 22.279", "Ta 0.034 0.000 23.632", "Ta 0.987 2.337 24.940", "Ta 1.842 0.000 26.343", "Ta 0.411 2.337 27.691", "Ta 2.418 0.000 29.093", "Ta 1.465 2.337 30.402", "Ta 0.500 0.000 31.755", "Ta 2.404 2.337 33.105", "Ta 1.445 0.000 34.454"]}, "run_times": ["r²SCAN relaxation of the perfect crystal, in the DFT code (1 atoms): 18 s on 8 vCPUs (AMD EPYC).", "a search of a boundary's structures on the learned potential PET-MAD (26 atoms): 58 s on 16 vCPUs (AMD EPYC).", "r²SCAN relaxation of a fault, with single points of it and of the perfect crystal, in the DFT code, in which at least one calculation stopped for want of memory (26 atoms): 2,275 s on 16 vCPUs (AMD EPYC).", "PBEsol search for the perfect crystal's volume, in the DFT code (1 atoms): 7 s on 8 vCPUs (AMD EPYC).", "PBEsol single points on r²SCAN's structures, in the DFT code (26 atoms): 476 s on 16 vCPUs (Intel Xeon).", "RPBE search for the perfect crystal's volume, in the DFT code (1 atoms): 6 s on 8 vCPUs (AMD EPYC).", "RPBE single points on r²SCAN's structures, in the DFT code (26 atoms): 397 s on 16 vCPUs (AMD EPYC).", "LDA search for the perfect crystal's volume, in the DFT code (1 atoms): 16 s on 8 vCPUs (Intel Xeon).", "LDA single points on r²SCAN's structures, in the DFT code (26 atoms): 500 s on 16 vCPUs (Intel Xeon)."]}